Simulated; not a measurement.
{"material": "amorphous Si₈₁Sr₁₃Ta₆ oxide", "family": "silicate, aluminate and oxynitride glasses", "design": {"Al": 0, "Mg": 0, "Sr": 13, "La": 0, "Y": 0, "Sc": 0, "Ta": 6, "Ti": 0, "nitrogen": 0}, "nominal_atomic_percent": {"Si": 27.93, "Sr": 4.48, "Ta": 2.07, "O": 65.52}, "method": "One small cell of this glass, which a learned potential quenched from the melt. r²SCAN in the DFT code relaxed the atoms without spin, in a cell whose volume the potential had set, and HSE06 was run on the result. A gap lies between a cell's highest filled and lowest empty levels at Γ, so tail and defect states count. The formation energy is from the elements' crystals and O₂ and N₂ molecules, with no correction. The quench is many orders of magnitude faster than any real melt's, and the glass has no hydrogen or pores, so a deposited film may be denser or lighter. This composition may crystallise or unmix when it is really melted.", "check_against_measurements": "None of these values has been checked against measurements.", "atoms_in_the_cell": {"O": 52, "Si": 22, "Sr": 3, "Ta": 2}, "shows_crystalline_order": false, "formation_energy_ev_per_atom": -2.982, "r2scan_gap_ev": 4.904, "hse06_gap_ev": 5.985, "relaxation": {"converged": true, "steps": 12, "energy_change_ev": -0.135, "largest_force_left_ev_per_angstrom": 0.022}, "structure_from_the_learned_potential": {"cubic_cell_side_angstrom": 10.612, "positions_angstrom": {"O": [[3.785, 10.337, 1.415], [9.625, 9.99, 10.563], [5.506, 6.237, 2.585], [7.756, 9.096, 4.719], [0.991, 3.914, 3.661], [8.603, 3.62, 7.109], [10.263, 5.129, 5.692], [3.327, 3.855, 7.49], [6.048, 1.869, 5.689], [10.433, 2.515, 5.516], [1.301, 6.55, 4.225], [6.92, 3.715, 1.431], [0.129, 6.663, 1.225], [8.753, 1.881, 0.644], [6.782, 0.641, 3.51], [7.022, 7.87, 10.068], [5.559, 8.131, 5.783], [6.713, 10.19, 6.898], [5.25, 2.752, 3.279], [3.002, 8.044, 6.501], [2.349, 9.64, 3.399], [1.92, 1.578, 4.083], [5.531, 10.085, 9.991], [6.927, 1.797, 8.152], [4.276, 0.493, 4.368], [9.617, 5.676, 3.34], [2.552, 9.858, 8.387], [10.155, 1.755, 2.948], [8.138, 6.545, 1.416], [4.375, 5.237, 9.457], [8.968, 9.969, 2.659], [0.566, 3.864, 7.75], [1.128, 7.268, 9.495], [3.587, 1.185, 9.915], [2.068, 8.328, 1.261], [4.53, 5.999, 6.851], [6.583, 8.895, 2.378], [2.212, 3.803, 9.856], [9.46, 4.345, 1.022], [8.085, 7.887, 6.933], [1.966, 1.765, 8.067], [4.212, 3.861, 1.098], [0.429, 8.761, 7.063], [6.059, 4.171, 7.734], [4.936, 8.138, 8.322], [7.896, 3.773, 9.608], [4.779, 7.755, 0.385], [2.171, 10.377, 5.896], [1.168, 0.28, 1.345], [2.605, 5.893, 0.802], [5.571, 1.598, 0.935], [4.467, 0.869, 7.486]], "Si": [[1.947, 9.203, 7.013], [4.488, 7.592, 6.891], [5.558, 8.474, 9.749], [1.476, 7.049, 0.38], [5.567, 1.464, 4.204], [5.474, 3.032, 1.693], [9.506, 5.786, 1.722], [7.39, 3.35, 8.146], [8.238, 3.397, 0.527], [1.995, 3.359, 8.301], [4.646, 0.478, 0.278], [7.505, 9.847, 3.3], [4.593, 4.794, 7.899], [3.158, 0.74, 8.427], [7.022, 8.782, 6.171], [0.357, 5.282, 4.2], [2.293, 9.843, 1.757], [6.017, 1.01, 7.072], [2.692, 0.236, 4.471], [10.102, 3.742, 6.542], [0.52, 2.383, 4.03], [3.355, 4.688, 0.002]], "Sr": [[9.909, 7.817, 5.266], [3.333, 7.109, 3.206], [9.523, 8.169, 9.005]], "Ta": [[6.391, 7.292, 1.426], [9.842, 0.483, 1.366]]}}, "structure_relaxed_by_dft": {"cubic_cell_side_angstrom": 10.612, "positions_angstrom": {"O": [[3.76, 10.319, 1.383], [9.641, 10.056, 10.471], [5.458, 6.178, 2.447], [7.788, 9.112, 4.674], [0.899, 3.88, 3.627], [8.619, 3.586, 7.129], [10.271, 5.086, 5.713], [3.338, 3.868, 7.498], [6.041, 1.921, 5.688], [10.475, 2.478, 5.559], [1.312, 6.493, 4.257], [6.88, 3.721, 1.416], [0.158, 6.636, 1.288], [8.757, 1.918, 0.643], [6.762, 0.666, 3.511], [7.066, 7.877, 10.069], [5.617, 8.109, 5.755], [6.727, 10.219, 6.821], [5.226, 2.775, 3.287], [3.066, 8.071, 6.471], [2.358, 9.651, 3.418], [1.948, 1.61, 4.094], [5.569, 10.097, 10.009], [6.92, 1.799, 8.154], [4.29, 0.499, 4.392], [9.589, 5.71, 3.397], [2.561, 9.852, 8.375], [10.148, 1.63, 3.015], [8.165, 6.695, 1.509], [4.382, 5.214, 9.476], [8.814, 9.915, 2.475], [0.576, 3.862, 7.776], [1.132, 7.275, 9.54], [3.61, 1.192, 9.89], [2.088, 8.279, 1.326], [4.557, 6.024, 6.884], [6.374, 8.894, 2.479], [2.209, 3.799, 9.851], [9.387, 4.412, 1.056], [8.137, 7.938, 6.902], [1.984, 1.762, 8.043], [4.183, 3.821, 1.095], [0.484, 8.695, 7.029], [6.074, 4.181, 7.739], [5.018, 8.211, 8.29], [7.88, 3.795, 9.617], [4.796, 7.78, 0.352], [2.161, 10.386, 5.898], [1.121, 0.204, 1.352], [2.611, 5.872, 0.82], [5.561, 1.574, 0.975], [4.476, 0.849, 7.464]], "Si": [[1.978, 9.186, 6.999], [4.551, 7.62, 6.883], [5.612, 8.493, 9.743], [1.48, 7.029, 0.418], [5.556, 1.49, 4.211], [5.45, 3.022, 1.695], [9.484, 5.842, 1.784], [7.393, 3.347, 8.155], [8.22, 3.425, 0.541], [2.01, 3.352, 8.3], [4.643, 0.47, 0.272], [7.421, 9.842, 3.27], [4.601, 4.799, 7.915], [3.168, 0.733, 8.408], [7.063, 8.798, 6.131], [0.33, 5.258, 4.218], [2.281, 9.816, 1.773], [6.022, 1.029, 7.053], [2.696, 0.254, 4.48], [10.123, 3.704, 6.564], [0.5, 2.344, 4.042], [3.346, 4.675, 0.007]], "Sr": [[9.935, 7.847, 5.211], [3.35, 7.043, 3.26], [9.54, 8.191, 8.975]], "Ta": [[6.376, 7.323, 1.427], [9.799, 0.468, 1.314]]}}, "run_times": ["a learned potential's quench at 7 K/ps in LAMMPS, 4 melts to a run, 4 runs (400 atoms): 3,422 to 3,495 s each on 4 vCPUs (AMD EPYC).", "a learned potential's quench of 6 small cells in LAMMPS (79 atoms): 175 s on 4 vCPUs (AMD EPYC).", "r²SCAN relaxation, 6 runs (79 to 81 atoms): 57 to 227 s each on 16 vCPUs (AMD EPYC, Intel Xeon).", "r²SCAN single point, 6 runs (79 to 81 atoms): 7 to 16 s each on 16 vCPUs (AMD EPYC, Intel Xeon).", "HSE06 single point, 6 runs (79 to 81 atoms): 13 to 47 s each on 16 vCPUs (AMD EPYC, Intel Xeon)."]}